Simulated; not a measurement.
{"material": "amorphous Si₄₃Al₃₄Sc₁₆Ti₇ oxynitride with 16% N", "family": "silicate, aluminate and oxynitride glasses", "design": {"Al": 34, "Mg": 0, "Sr": 0, "La": 0, "Y": 0, "Sc": 16, "Ta": 0, "Ti": 7, "nitrogen": 16}, "nominal_atomic_percent": {"Si": 16.41, "Al": 12.97, "Sc": 6.11, "Ti": 2.67, "O": 51.94, "N": 9.89}, "method": "One small cell of this glass, which a learned potential quenched from the melt. r²SCAN in the DFT code relaxed the atoms without spin, in a cell whose volume the potential had set, and HSE06 was run on the result. A gap lies between a cell's highest filled and lowest empty levels at Γ, so tail and defect states count. The formation energy is from the elements' crystals and O₂ and N₂ molecules, with no correction. The quench is many orders of magnitude faster than any real melt's, and the glass has no hydrogen or pores, so a deposited film may be denser or lighter. This composition may crystallise, unmix or lose nitrogen when it is really melted.", "check_against_measurements": "None of these values has been checked against measurements.", "atoms_in_the_cell": {"Al": 11, "N": 8, "O": 42, "Sc": 5, "Si": 13, "Ti": 2}, "shows_crystalline_order": false, "formation_energy_ev_per_atom": -2.782, "r2scan_gap_ev": 3.196, "hse06_gap_ev": 4.321, "relaxation": {"converged": true, "steps": 7, "energy_change_ev": -0.128, "largest_force_left_ev_per_angstrom": 0.052}, "structure_from_the_learned_potential": {"cubic_cell_side_angstrom": 10.048, "positions_angstrom": {"Al": [[1.255, 1.563, 1.427], [5.698, 1.777, 4.66], [6.304, 6.423, 7.631], [5.366, 3.677, 2.689], [3.084, 1.966, 7.178], [3.09, 6.794, 0.489], [1.215, 4.062, 9.641], [8.794, 4.004, 0.903], [8.357, 8.68, 7.844], [9.369, 6.233, 3.226], [0.63, 7.016, 6.177]], "N": [[5.307, 5.102, 8.564], [5.756, 6.736, 5.878], [9.294, 2.659, 8.032], [2.544, 5.298, 9.681], [0.263, 5.469, 7.106], [6.807, 2.449, 2.955], [2.034, 2.461, 5.61], [6.968, 9.78, 1.607]], "O": [[8.031, 2.169, 0.476], [8.116, 6.047, 4.514], [9.183, 7.398, 2.011], [2.745, 4.857, 4.133], [0.833, 6.626, 4.318], [1.888, 3.361, 8.071], [0.476, 0.07, 1.104], [9.66, 3.054, 5.033], [6.737, 2.96, 5.581], [5.819, 0.096, 4.163], [4.188, 2.513, 8.614], [5.013, 6.794, 0.538], [4.134, 8.583, 6.981], [8.597, 10.04, 9.004], [0.066, 0.5, 5.312], [4.784, 1.393, 6.303], [2.525, 6.774, 2.162], [9.673, 4.985, 9.672], [4.705, 4.372, 1.266], [8.299, 9.31, 3.944], [2.574, 0.428, 7.865], [1.163, 1.76, 3.156], [1.595, 8.173, 7.021], [6.628, 8.13, 8.35], [7.171, 4.856, 0.585], [9.248, 8.144, 6.216], [3.368, 7.397, 4.581], [4.313, 2.813, 3.928], [6.77, 1.648, 8.275], [4.841, 0.068, 9.318], [4.008, 3.774, 6.38], [9.238, 7.491, 8.867], [2.853, 1.533, 0.694], [3.237, 6.18, 6.878], [0.48, 3.037, 0.792], [7.664, 9.863, 6.511], [6.005, 5.009, 3.69], [2.946, 8.179, 9.406], [6.324, 7.668, 3.33], [7.796, 5.605, 7.765], [5.405, 1.877, 0.907], [9.111, 4.595, 2.566]], "Sc": [[5.722, 10.046, 7.349], [5.773, 8.632, 0.18], [9.266, 8.824, 0.747], [7.933, 3.804, 4.146], [5.876, 3.215, 7.365]], "Si": [[6.858, 1.495, 1.543], [9.244, 5.9, 8.378], [3.214, 3.533, 4.946], [4.128, 7.216, 6.008], [2.405, 6.409, 3.705], [6.806, 9.238, 3.263], [2.698, 8.87, 7.932], [0.732, 1.863, 4.66], [4.208, 1.503, 9.919], [5.627, 5.211, 0.241], [6.503, 6.406, 4.37], [8.859, 9.546, 5.419], [8.295, 1.624, 8.876]], "Ti": [[3.391, 4.835, 8.123], [0.291, 3.527, 6.882]]}}, "structure_relaxed_by_dft": {"cubic_cell_side_angstrom": 10.048, "positions_angstrom": {"Al": [[1.274, 1.544, 1.424], [5.688, 1.788, 4.647], [6.302, 6.411, 7.646], [5.354, 3.715, 2.713], [3.032, 1.966, 7.211], [3.099, 6.79, 0.479], [1.219, 4.061, 9.648], [8.801, 4.029, 0.908], [8.379, 8.68, 7.845], [9.359, 6.239, 3.201], [0.63, 7.007, 6.164]], "N": [[5.313, 5.092, 8.584], [5.768, 6.771, 5.887], [9.28, 2.667, 8.012], [2.541, 5.305, 9.657], [0.249, 5.453, 7.076], [6.789, 2.471, 2.945], [2.001, 2.457, 5.623], [6.937, 9.806, 1.621]], "O": [[8.043, 2.157, 0.463], [8.117, 6.068, 4.501], [9.219, 7.386, 1.97], [2.73, 4.849, 4.148], [0.836, 6.623, 4.31], [1.885, 3.345, 8.09], [0.506, 0.049, 1.096], [9.638, 3.025, 5.035], [6.715, 2.958, 5.576], [5.828, 0.098, 4.202], [4.18, 2.502, 8.61], [5.023, 6.81, 0.533], [4.131, 8.602, 6.983], [8.629, 10.043, 9.002], [0.061, 0.486, 5.314], [4.782, 1.395, 6.314], [2.536, 6.744, 2.162], [9.688, 5.008, 9.683], [4.688, 4.403, 1.29], [8.288, 9.312, 3.945], [2.543, 0.419, 7.888], [1.149, 1.758, 3.152], [1.593, 8.167, 7.005], [6.648, 8.116, 8.368], [7.177, 4.853, 0.593], [9.241, 8.138, 6.214], [3.369, 7.379, 4.595], [4.303, 2.821, 3.937], [6.769, 1.638, 8.259], [4.858, 0.052, 9.315], [3.979, 3.778, 6.385], [9.269, 7.49, 8.854], [2.878, 1.509, 0.693], [3.278, 6.2, 6.925], [0.486, 3.026, 0.789], [7.672, 9.857, 6.522], [6.002, 5.038, 3.705], [2.906, 8.174, 9.404], [6.31, 7.688, 3.327], [7.793, 5.605, 7.779], [5.427, 1.923, 0.853], [9.096, 4.582, 2.584]], "Sc": [[5.731, 0.003, 7.307], [5.798, 8.63, 0.173], [9.318, 8.814, 0.711], [7.937, 3.809, 4.162], [5.847, 3.184, 7.338]], "Si": [[6.847, 1.523, 1.528], [9.257, 5.895, 8.367], [3.196, 3.521, 4.963], [4.132, 7.231, 6.022], [2.405, 6.402, 3.709], [6.797, 9.251, 3.271], [2.687, 8.865, 7.935], [0.713, 1.85, 4.653], [4.221, 1.492, 9.91], [5.637, 5.202, 0.257], [6.51, 6.433, 4.371], [8.852, 9.537, 5.418], [8.292, 1.616, 8.869]], "Ti": [[3.4, 4.826, 8.13], [0.313, 3.516, 6.866]]}}, "run_times": ["a learned potential's quench at 7 K/ps in LAMMPS, 4 melts to a run, 4 runs (398 to 401 atoms): 2,852 to 3,949 s each on 4 vCPUs (AMD EPYC, Intel Xeon).", "a learned potential's quench of 6 small cells in LAMMPS (81 atoms): 189 s on 4 vCPUs (AMD EPYC).", "r²SCAN relaxation, 6 runs (79 to 81 atoms): 16 to 123 s each on 16 vCPUs (AMD EPYC, Intel Xeon).", "r²SCAN single point, 6 runs (79 to 81 atoms): 9 to 19 s each on 16 vCPUs (Intel Xeon).", "HSE06 single point, 6 runs (79 to 81 atoms): 12 to 36 s each on 16 vCPUs (AMD EPYC, Intel Xeon)."]}